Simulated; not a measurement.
{"formula": "GdYO3", "space_group": "Pnma", "property": "orbital make-up of the electronic states", "method": {"name": "r²SCAN, with Löwdin's projections of the states", "program": "our DFT code", "known_error": "In our tests on 61 crystals, our DFT code and VASP agreed within 0.05 eV on a centre and 1 point on a share nine times in ten, but another choice of orbitals often changes a share by 10 to 60% of itself, and typically moves a centre by 0.1 eV, or by 0.3 for an early metal's d and 0.7 for a metal's p."}, "notes": ["Our DFT code projects the states on free atoms' orbitals, made orthogonal by Löwdin's method, and our own script averages over energy, so counts and shares are approximate.", "A shell's centre is the mean energy of the middle 80% of its filled states, over all its element's atoms, and its marks are the means around their 10% and 90% points. Its count includes its share of the bonds, so a formally empty shell has one too.", "What a shell has below the lowest energy that is counted, as in the 2s bands of N, O and F, is left out, so its count can be short.", "r²SCAN puts Gd's filled 4f states about 3 eV too high, and its empty ones too low.", "Energies are from the valence-band top, and states are counted down to −12 eV. A shell may have gaps between its marks, so its centre is a mean and needn't be a level. Weight in a distant band can pull a mark far out, and the centre too.", "The shares of the highest filled and the lowest empty state are means over any states that are degenerate with them. Those within 0.3 eV can differ, since a flatter band nearby can outweigh that state.", "The rest of the states lies in shells that aren't named, such as most elements' outer s, or in no orbital, as between the atoms. Most metals' empty p shells aren't projected on, so their neighbours' counts and shares take in part of that weight.", "The d shells of Gd and Y are wide enough to take in part of the neighbours' states, so their weight in the filled states can be too high.", "These states are calculated without spin–orbit coupling, which would split Gd 4f.", "The remaining notes are on the crystal's structure and ground state.", "The gap in r²SCAN is typically 20 to 30% too narrow, by our tests.", "r²SCAN can choose the wrong magnetic order, or give one to a crystal that really has none."], "caution": "The crystal's structure or ground state is in some doubt; see the notes after the results.", "values": {"filled_shells": {"Gd 5d": {"electrons_per_atom": 1.2, "centre_eV": -1.86, "lower_mark_eV": -2.8, "upper_mark_eV": -0.7}, "Gd 4f": {"electrons_per_atom": 7.1, "centre_eV": -2.27, "lower_mark_eV": -2.5, "upper_mark_eV": -1.6}, "Y 4d": {"electrons_per_atom": 1.2, "centre_eV": -2.0, "lower_mark_eV": -2.9, "upper_mark_eV": -0.8}, "O 2p": {"electrons_per_atom": 4.9, "centre_eV": -1.35, "lower_mark_eV": -2.6, "upper_mark_eV": -0.3}}, "shares_within_0.3_eV_of_the_valence_band_top_percent": {"O 2p": 92, "Gd 4f": 3, "Gd 5d": 1, "Y 4d": 1, "the rest": 3}, "shares_within_0.3_eV_of_the_conduction_band_bottom_percent": {"Gd 4f": 94, "Y 4d": 2, "Gd 5d": 2, "O 2p": 1, "the rest": 1}, "shares_of_the_highest_filled_state_percent": {"O 2p": 97, "the rest": 2}, "shares_of_the_lowest_empty_state_percent": {"Gd 4f": 85, "Y 4d": 8, "Gd 5d": 4, "O 2p": 2, "the rest": 1}}, "structure": {"cell": {"a": 5.955, "b": 8.471, "c": 5.694}, "sites": [["Gd", "4c", 0.0531, 0.25, 0.4785], ["Y", "4a", 0, 0, 0], ["O", "4c", 0.4221, 0.25, 0.6492], ["O", "8d", 0.1911, 0.5802, 0.688]], "relaxed_in": "r²SCAN", "starting_structure": "a guess, made by putting other elements into another crystal's structure, and relaxing or resizing it with learned potentials"}, "ground_state": {"method": "r²SCAN", "program": "our DFT code", "energy_above_hull_meV_per_atom": 76, "magnetic_order": "antiferromagnetic"}, "notes_on_the_results": {"notes": ["The remaining notes are on the crystal's structure and ground state.", "Another structure of this formula, one built by analogy with a form of GdErO₃, in space group C2, lies 73 meV per atom below the crystal."]}, "run_times": {"this_property": ["Our DFT code, r²SCAN single point with density of states (20 atoms, 75 k-points, 700-point k-mesh for the density of states, spin-polarised): 2.5 min on 16 vCPUs (AMD EPYC)."]}}